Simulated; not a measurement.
{"material": "P2₁/m Bi₂In₄S₉(001) on Cmm2 V₂MoO₈(010)", "family": "junctions of semiconductors and insulators", "design": {"substrate": "V2MoO8", "film": "Bi2In4S9", "fit": 1}, "method": "One abrupt interface between two stoichiometric slabs in vacuum, at 0 K, with the film strained to the substrate. Indices are on the axes of each space group's standard setting. Each crystal was relaxed beforehand in r²SCAN+rVV10 in VASP. The learned potential PET-MAD ranked its faces and endings, and with D3 chose the arrangement, and but for magnetic metals and some other magnets set the film's thinning and inner displacements and each slab's far face, which DFT holds as they are. r²SCAN+rVV10 in our DFT code (PAW, 480 eV, dipole correction) relaxed up to 6 Å on each side of the interface, and the same atoms of each slab alone, for up to three pairs of endings. The values are those of the pair with the highest work of separation less the cost of its two cuts, which is the potential's less what the bare slabs gain in DFT. Band edges are those of the unstrained bulk crystals in HSE06, plus any spin–orbit shift from r²SCAN in VASP, lined up by the atoms' potentials in each slab's middle, and followed to the interface along any field there.", "check_against_measurements": {"summary": "The valence offsets were compared with published measurements on 103 pairs, whatever face was measured, and the conduction offsets on 40, many of them derived from measured gaps. They were 0.91 and 0.93 eV off (root mean square). Half of the valence offsets were within 0.38 eV, but 19 missed by over 1 eV, and the worst by 3.9 eV. Sorted afterwards, those with a face that is said to be made neutral by a partly filled plane, or with a warning of a field, did no better than predicting no change, and those with a gap of over 6 eV were about 1.2 eV off. The work and the dipole are unchecked. About a fifth of the library was added after this comparison: most of its magnets, ordered alloys and semimetals, every crystal of over 24 atoms, and those with Pr, Nd or a noble gas.", "properties": {"valence offset": {"bar": "missed, with a mean error in a change of 0.92 eV, against a bar of 0.35 and 1.76 for predicting no change", "least_change_taken_as_resolved": "0.95 eV"}, "conduction offset": {"bar": "missed, with a mean error in a change of 0.70 eV, against a bar of 0.35 and 1.42 for predicting no change", "least_change_taken_as_resolved": "0.95 eV"}}}, "warnings": ["Only those faces of Bi₂In₄S₉ that have small cells were tried, so it may have one of lower energy.", "Nothing tests how far the two crystals would react in time, or whether this interface could be grown. Other faces, endings or oxygen contents can give very different values."], "caution": "Some of these results are doubtful; see the notes after them.", "substrate": {"formula": "V2MoO8", "space_group": "Cmm2", "lattice_lengths_A": [3.654, 19.198, 3.999], "face": "(010)", "cells_in_the_ending": 1, "outer_planes_before_relaxing": "O, VO at 0.4 Å, O at 2.1 Å", "on_the_relaxed_bare_face": "each element's outermost atom lies at a depth of 0.0 Å for O, 0.4 Å for V and 4.0 Å for Mo", "hse06_gap_eV": 1.95, "r2scan_rvv10_gap_without_spin_orbit_coupling_eV": 1.01, "spin_orbit_coupling_included": true, "bare_ionisation_energy_eV": 8.08, "bare_electron_affinity_eV": 6.13}, "film": {"formula": "Bi2In4S9", "space_group": "P2_1/m", "lattice_lengths_A": [11.127, 3.925, 16.244], "face": "(001)", "cells_in_the_ending": 1, "outer_planes_before_relaxing": "Bi, InS₂ at 0.3 Å, S at 0.7 Å, S at 2.6 Å", "on_the_relaxed_bare_face": "each element's outermost atom lies at a depth of 0.0 Å for S, 0.4 Å for Bi and 0.9 Å for In", "note": "The lattice lengths are the unstrained crystal's, and the bare levels the strained film's.", "hse06_gap_eV": 2.3, "r2scan_rvv10_gap_without_spin_orbit_coupling_eV": 2.06, "spin_orbit_coupling_included": true, "bare_ionisation_energy_eV": 6.24, "bare_electron_affinity_eV": 3.94}, "fit": "1 cell of Bi₂In₄S₉(001) on 3 of V₂MoO₈(010), with [010] along [001], in 43.8 Å² and 159 atoms; the film is strained by +1.9% and −1.5% in the plane and −0.4% along its normal", "values": {"valence_offset_eV": 1.15, "conduction_offset_eV": 1.51, "work_of_separation_J_per_m2": 0.97, "shortest_distance_across_A": 2.48, "interface_dipole_eV": -0.69, "alignment": "staggered (type II), with the lower conduction edge in V₂MoO₈ and the higher valence edge in Bi₂In₄S₉"}, "standard_errors": {}, "definitions": {"valence_offset_eV": "The film's valence edge less the substrate's.", "conduction_offset_eV": "The film's conduction edge less the substrate's.", "work_of_separation_J_per_m2": "The energy to part the interface into two relaxed slabs, with the film still strained.", "shortest_distance_across_A": "The shortest distance between an atom of the substrate and one of the film.", "interface_dipole_eV": "How far joining raises the film's levels against the substrate's, from where a common vacuum level puts them."}, "search": ["the learned potential PET-MAD, with D3's dispersion, relaxed 48 placings of 3 pairs of endings, and has a work of separation of 0.96 J/m² for this one", "V₂MoO₈ ends, before relaxing and in one cell of its face, in O, VO at 0.4 Å, O at 2.1 Å", "Bi₂In₄S₉ ends, before relaxing and in one cell of its face, in Bi, InS₂ at 0.3 Å, S at 0.7 Å, S at 2.6 Å"], "other_endings": ["in the same DFT with Bi₂In₄S₉ ending in S, BiS at 0.4 Å, In at 0.8 Å, S at 1.8 Å, which ranks 0.13 J/m² behind: valence offset +1.35 eV, conduction offset +1.71 eV, dipole −0.31 eV and work of separation 0.83 J/m², with a bare ionisation energy of 6.43 eV for Bi₂In₄S₉ and S–V nearest across (its joined cell's furthest atom, of O, moved 1.76 Å; less sure, for charge in r²SCAN's own bands and a rearranged joined cell)", "in the same DFT with Bi₂In₄S₉ ending in Bi, S at 0.3 Å, S at 2.6 Å, InS at 3.0 Å (the cut goes through a plane of InS₂, and leaves it partly filled, with S), which ranks 0.33 J/m² behind: valence offset +1.39 eV, conduction offset +1.74 eV, dipole −2.07 eV and work of separation 0.71 J/m², with a bare ionisation energy of 4.63 eV for Bi₂In₄S₉ and S–V nearest across (its joined cell's furthest atom, of S, moved 1.49 Å; less sure, for charge in r²SCAN's own bands, states deep in a bare slab's gap, a rearranged joined cell, a rearranged bare slab and the start of a reaction or of mixing)"], "bonding": "shortest distance across 2.48 Å (S–V, the film's atom first); contacts within 1.17 times their covalent radii and 0.7 Å of both atoms' shortest: S–V 4.6 per nm² at 2.48–2.67 Å, Bi–O 2.3 per nm² at 2.49 Å", "structure": {"cell_A": [[0.0, 3.999, 0.0], [-10.963, 0.0, 0.0], [0.0, 0.0, 76.8]], "symbols": "O V O O Mo O O O O V O O V O O Mo O O O O V O O V O O Mo O O O O V O O V O O Mo O O O O V O O V O O Mo O O O O V O O V O O Mo O O O O V O O V O O Mo O O O O V O O V O O Mo O O O O V O O V O O Mo O O O O V O In S S S In S In Bi S S S S Bi In S In S S S In Bi S S In S S In S S Bi In S S S In S In Bi S S S S Bi In S In S S S In Bi S S In S S In S S Bi", "substrate_atoms": 99, "positions_from_the_learned_potential_A": [[-5.6, 3.45, 8.46], [-3.59, 3.78, 8.87], [-7.37, 1.37, 8.63], [-7.31, 3.6, 10.6], [-7.44, 3.91, 12.47], [-7.39, 1.61, 12.47], [-5.54, 3.53, 12.48], [-3.65, 3.6, 14.34], [-7.31, 1.58, 16.06], [-7.31, 3.97, 16.07], [-5.48, 3.65, 16.47], [-7.31, 3.65, 18.05], [-5.48, 3.97, 18.45], [-5.48, 1.58, 18.46], [-5.48, 3.6, 20.18], [-5.48, 3.9, 22.06], [-5.48, 1.6, 22.06], [-7.31, 3.53, 22.06], [-5.48, 3.6, 23.94], [-5.48, 1.58, 25.66], [-5.48, 3.97, 25.67], [-7.31, 3.65, 26.07], [-5.48, 3.65, 27.65], [-3.65, 3.97, 28.05], [-7.31, 1.58, 28.06], [-7.31, 3.6, 29.78], [-7.2, 3.93, 31.6], [-7.24, 1.63, 31.64], [-5.46, 3.54, 31.67], [-3.71, 3.59, 33.52], [-7.3, 1.44, 35.45], [-7.33, 3.82, 35.18], [-5.54, 3.49, 35.54], [-1.95, 3.45, 8.46], [-10.89, 3.78, 8.87], [-3.72, 1.37, 8.63], [-3.66, 3.6, 10.6], [-3.78, 3.91, 12.47], [-3.74, 1.61, 12.47], [-1.88, 3.53, 12.48], [-0.0, 3.6, 14.34], [-3.65, 1.58, 16.06], [-3.65, 3.97, 16.07], [-1.83, 3.65, 16.47], [-3.65, 3.65, 18.05], [-1.83, 3.97, 18.45], [-1.83, 1.58, 18.46], [-1.83, 3.6, 20.18], [-1.83, 3.9, 22.06], [-1.83, 1.6, 22.06], [-3.65, 3.53, 22.06], [-1.83, 3.6, 23.94], [-1.83, 1.58, 25.66], [-1.83, 3.97, 25.67], [-3.65, 3.65, 26.07], [-1.83, 3.65, 27.65], [-0.0, 3.97, 28.05], [-3.65, 1.58, 28.06], [-3.65, 3.6, 29.78], [-3.53, 3.9, 31.67], [-3.57, 1.6, 31.65], [-1.76, 3.52, 31.72], [-10.83, 3.59, 33.56], [-3.79, 1.5, 35.38], [-3.85, 3.9, 35.28], [-1.83, 3.58, 35.34], [-9.26, 3.45, 8.46], [-7.24, 3.78, 8.87], [-0.07, 1.37, 8.63], [-0.0, 3.6, 10.6], [-0.13, 3.91, 12.47], [-0.09, 1.61, 12.47], [-9.19, 3.53, 12.48], [-7.31, 3.6, 14.34], [-10.96, 1.58, 16.06], [-10.96, 3.97, 16.07], [-9.14, 3.65, 16.47], [-10.96, 3.65, 18.05], [-9.14, 3.97, 18.45], [-9.14, 1.58, 18.46], [-9.14, 3.6, 20.18], [-9.14, 3.9, 22.06], [-9.14, 1.6, 22.06], [-10.96, 3.53, 22.06], [-9.14, 3.6, 23.94], [-9.14, 1.58, 25.66], [-9.14, 3.97, 25.67], [-10.96, 3.65, 26.07], [-9.14, 3.65, 27.65], [-7.31, 3.97, 28.05], [-10.96, 1.58, 28.06], [-10.96, 3.6, 29.78], [-10.84, 3.9, 31.65], [-10.89, 1.59, 31.67], [-9.08, 3.52, 31.6], [-7.41, 3.61, 33.51], [-10.89, 1.43, 35.53], [-0.19, 3.79, 35.26], [-8.97, 3.44, 35.82], [-5.75, 3.97, 67.87], [-8.12, 0.69, 68.34], [-4.26, 1.91, 67.87], [-0.18, 3.27, 66.53], [-8.68, 2.71, 66.71], [-6.46, 3.42, 65.54], [-4.73, 1.58, 65.05], [-0.52, 1.3, 64.7], [-8.95, 1.38, 64.46], [-3.2, 3.56, 64.37], [-5.83, 1.44, 62.76], [-0.05, 3.42, 62.43], [-8.4, 3.36, 62.26], [-4.29, 3.42, 61.94], [-2.86, 1.4, 60.92], [-0.34, 1.42, 60.51], [-8.71, 1.4, 60.47], [-5.58, 3.43, 59.61], [-0.32, 3.42, 58.93], [-4.35, 1.43, 58.8], [-8.37, 3.4, 57.08], [-3.06, 1.4, 56.73], [-6.55, 1.4, 56.73], [-1.45, 3.4, 56.69], [-10.42, 1.41, 56.36], [-8.33, 3.41, 54.49], [-6.33, 1.44, 54.16], [-1.24, 3.43, 54.11], [-4.72, 3.43, 54.11], [-10.37, 1.44, 53.76], [-3.42, 3.4, 52.05], [-7.46, 1.41, 51.92], [-2.2, 1.4, 51.24], [-10.03, 3.42, 50.38], [-7.44, 3.4, 50.33], [-4.92, 3.43, 49.93], [-3.49, 1.41, 48.9], [-10.34, 1.45, 48.59], [-7.73, 1.41, 48.41], [-1.95, 3.39, 48.09], [-4.63, 1.44, 46.62], [-9.82, 3.42, 46.29], [-7.2, 3.36, 46.13], [-3.09, 3.42, 45.81], [-1.66, 1.4, 44.79], [-10.11, 1.42, 44.38], [-7.51, 1.4, 44.33], [-4.38, 3.43, 43.48], [-10.09, 3.42, 42.79], [-3.15, 1.43, 42.67], [-7.27, 3.37, 40.87], [-1.84, 1.55, 40.6], [-5.34, 1.36, 40.8], [-0.22, 3.57, 40.5], [-9.17, 1.35, 40.19], [-6.95, 3.24, 38.28], [-4.85, 1.73, 38.37], [-0.05, 3.41, 37.95], [-3.47, 3.74, 37.77], [-9.2, 1.6, 37.4]], "relaxed_positions_A": [[-5.6, 3.45, 8.46], [-3.59, 3.78, 8.87], [-7.37, 1.37, 8.63], [-7.31, 3.6, 10.6], [-7.44, 3.91, 12.47], [-7.39, 1.61, 12.47], [-5.54, 3.53, 12.48], [-3.65, 3.6, 14.34], [-7.31, 1.58, 16.06], [-7.31, 3.97, 16.07], [-5.48, 3.65, 16.47], [-7.31, 3.65, 18.05], [-5.48, 3.97, 18.45], [-5.48, 1.58, 18.46], [-5.48, 3.6, 20.18], [-5.48, 3.9, 22.06], [-5.48, 1.6, 22.06], [-7.31, 3.53, 22.06], [-5.48, 3.6, 23.94], [-5.48, 1.58, 25.66], [-5.48, 3.97, 25.67], [-7.31, 3.65, 26.07], [-5.48, 3.65, 27.65], [-3.65, 3.97, 28.05], [-7.31, 1.58, 28.06], [-7.31, 3.6, 29.78], [-7.12, 3.91, 31.6], [-7.16, 1.61, 31.65], [-5.41, 3.51, 31.64], [-3.71, 3.59, 33.51], [-7.32, 1.46, 35.41], [-7.37, 3.84, 35.16], [-5.57, 3.5, 35.53], [-1.95, 3.45, 8.46], [-10.89, 3.78, 8.87], [-3.72, 1.37, 8.63], [-3.66, 3.6, 10.6], [-3.78, 3.91, 12.47], [-3.74, 1.61, 12.47], [-1.88, 3.53, 12.48], [0.0, 3.6, 14.34], [-3.65, 1.58, 16.06], [-3.65, 3.97, 16.07], [-1.83, 3.65, 16.47], [-3.65, 3.65, 18.05], [-1.83, 3.97, 18.45], [-1.83, 1.58, 18.46], [-1.83, 3.6, 20.18], [-1.83, 3.9, 22.06], [-1.83, 1.6, 22.06], [-3.65, 3.53, 22.06], [-1.83, 3.6, 23.94], [-1.83, 1.58, 25.66], [-1.83, 3.97, 25.67], [-3.65, 3.65, 26.07], [-1.83, 3.65, 27.65], [0.0, 3.97, 28.05], [-3.65, 1.58, 28.06], [-3.65, 3.6, 29.78], [-3.46, 3.87, 31.68], [-3.5, 1.58, 31.67], [-1.72, 3.5, 31.69], [-10.8, 3.59, 33.55], [-3.82, 1.5, 35.38], [-3.88, 3.9, 35.29], [-1.84, 3.6, 35.32], [-9.26, 3.45, 8.46], [-7.24, 3.78, 8.87], [-0.07, 1.37, 8.63], [-0.0, 3.6, 10.6], [-0.13, 3.91, 12.47], [-0.09, 1.61, 12.47], [-9.19, 3.53, 12.48], [-7.31, 3.6, 14.34], [-10.96, 1.58, 16.06], [-10.96, 3.97, 16.07], [-9.14, 3.65, 16.47], [-10.96, 3.65, 18.05], [-9.14, 3.97, 18.45], [-9.14, 1.58, 18.46], [-9.14, 3.6, 20.18], [-9.14, 3.9, 22.06], [-9.14, 1.6, 22.06], [-10.96, 3.53, 22.06], [-9.14, 3.6, 23.94], [-9.14, 1.58, 25.66], [-9.14, 3.97, 25.67], [-10.96, 3.65, 26.07], [-9.14, 3.65, 27.65], [-7.31, 3.97, 28.05], [-10.96, 1.58, 28.06], [-10.96, 3.6, 29.78], [-10.76, 3.87, 31.67], [-10.82, 1.58, 31.69], [-9.04, 3.49, 31.55], [-7.43, 3.6, 33.48], [-10.92, 1.45, 35.5], [-0.2, 3.81, 35.27], [-8.98, 3.47, 35.78], [-5.68, 4.0, 67.87], [-8.05, 0.73, 68.34], [-4.19, 1.95, 67.87], [-0.12, 3.31, 66.54], [-8.61, 2.74, 66.71], [-6.39, 3.46, 65.54], [-4.66, 1.62, 65.06], [-0.45, 1.33, 64.7], [-8.88, 1.42, 64.47], [-3.13, 3.59, 64.38], [-5.76, 1.48, 62.76], [0.01, 3.45, 62.43], [-8.34, 3.4, 62.27], [-4.22, 3.46, 61.95], [-2.79, 1.44, 60.92], [-0.27, 1.46, 60.51], [-8.64, 1.44, 60.47], [-5.52, 3.47, 59.61], [-0.26, 3.46, 58.93], [-4.28, 1.47, 58.81], [-8.31, 3.43, 57.09], [-2.99, 1.44, 56.73], [-6.48, 1.43, 56.74], [-1.38, 3.44, 56.69], [-10.35, 1.45, 56.36], [-8.26, 3.45, 54.5], [-6.26, 1.47, 54.16], [-1.17, 3.47, 54.11], [-4.66, 3.47, 54.12], [-10.3, 1.48, 53.77], [-3.36, 3.44, 52.05], [-7.39, 1.44, 51.92], [-2.13, 1.44, 51.24], [-9.97, 3.46, 50.39], [-7.37, 3.44, 50.34], [-4.85, 3.46, 49.93], [-3.43, 1.45, 48.91], [-10.28, 1.49, 48.59], [-7.66, 1.45, 48.42], [-1.89, 3.43, 48.1], [-4.56, 1.48, 46.63], [-9.75, 3.45, 46.3], [-7.14, 3.4, 46.13], [-3.02, 3.46, 45.82], [-1.6, 1.44, 44.79], [-10.04, 1.46, 44.38], [-7.44, 1.44, 44.34], [-4.32, 3.47, 43.48], [-10.02, 3.46, 42.8], [-3.09, 1.47, 42.68], [-7.23, 3.42, 40.88], [-1.81, 1.53, 40.57], [-5.33, 1.42, 40.77], [-0.18, 3.54, 40.55], [-9.17, 1.42, 40.17], [-6.95, 3.32, 38.25], [-4.91, 1.67, 38.31], [-0.05, 3.46, 37.91], [-3.49, 3.68, 37.73], [-9.2, 1.63, 37.44]], "largest_force_eV_per_A": 0.078}, "notes_on_the_results": {"known_limit": "Our DFT code often warns that a k-mesh, which is shifted off Γ, lacks the crystal's symmetry. For 107 bulk crystals with that warning, the HSE06 gaps were within 0.1 eV of VASP's. Its effect on the slabs is untested. Bi₂In₄S₉'s gap here, which adds spin–orbit shifts from r²SCAN in VASP to HSE06's edges at a set of k-points, is probably wider than HSE06's own. "}, "run_times": ["structure search with the learned potential PET-MAD and D3 (159 atoms): 356 s on 16 vCPUs (Intel Xeon).", "r²SCAN+rVV10 potentials and edges of a bulk crystal in our DFT code, 2 runs (11 to 30 atoms): 14 to 28 s each on 16 vCPUs (AMD EPYC, Intel Xeon).", "HSE06 band edges of a bulk crystal in our DFT code (11 atoms): 19 s on 16 vCPUs (Intel Xeon).", "HSE06 band edges of a bulk crystal in our DFT code (30 atoms): 12 s on 60 vCPUs (AMD EPYC).", "r²SCAN+rVV10 relaxation of a slab in our DFT code, 7 runs (60 to 159 atoms): 59 to 846 s each on 16 vCPUs (AMD EPYC, Intel Xeon).", "r²SCAN+rVV10 single point of a slab in our DFT code, 7 runs (60 to 159 atoms): 31 to 315 s each on 16 vCPUs (AMD EPYC, Intel Xeon)."]}